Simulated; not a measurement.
{"series": "Wet etching by OH⁻, with 3 further water molecules: SiH(OH) in a ring of SiH₂", "what_changes": "the ring's size", "about": "These values are gathered from the members' own records, and the series may have further members that aren't given here. A pair of members is compared in the methods that have both. The methods disagree on it if two put it in opposite orders, each by more than any stated margin, and it's otherwise too close to tell if one is within that margin. Signs are counted likewise. A percentage is null where the mean size is within the margin. Agreement between methods doesn't show that they're right.", "quantities": [{"quantity": "the free-energy barrier at 25 °C, in kJ/mol, as the largest rise from the separate reactants, their complex or an intermediate", "methods_and_checks": ["Each cluster is a free molecule, whose name gives the bond that breaks after a dash, or as atoms 1 and 2 of its SMILES, and one step's rate isn't a film's etch rate. The functionals' values are def2-TZVPD single points by PySCF 2.15.1, in SMD water unless another continuum is named, on B3LYP-D4's structures, which a learned potential proposed, and with B3LYP-D4's vibrations. Any CCSD(T) is Psi4 1.11's DLPNO, with MP2's correction to the basis limit and ωB97M-V's solvation. The separate reactants are the cluster alone, and the etchant with its waters, each at 1 mol/L but for water, which is pure. Every method's barrier is along the path whose top is the lowest found by ωB97M-V, though it may start from a minimum beside that path, and every method's highest free energy is on that same path, which needn't be the lowest by the other methods. These calculations missed their check against measurements. ωB97M-V's barriers are 13 kJ/mol (17%) off on average for molecules in water, and order 49 of 53 clearly different pairs rightly, but its differences are about as far off as the measured ones are large. Against films' etch rates it's 27 kJ/mol (30%) off for Si, Ge and their compounds, and 44 (54%) too low for metals' oxides. It orders only 24 of 35 clear pairs of films rightly, and wrongly makes nitride faster than silica in dilute HF, and Ge slower than Si in H₂O₂.", "Water's own path also runs in such a bath, so a barrier above water's doesn't mean that this etchant slows the step."], "members": [{"member": "SiH(OH)–SiH₂ in the ring SiH(OH)(SiH₂)₃", "note": "Associative.", "ωB97M-V": 47.6, "PBE0-D3(BJ)": 56.1, "r²SCAN-D4": 52.6, "LC-ωPBE-D3(BJ)": 50.9, "CCSD(T)": 57.7, "ωB97M-V in C-PCM": 45.9}, {"member": "SiH(OH)–SiH₂ in the ring SiH(OH)(SiH₂)₅", "note": "Associative.", "ωB97M-V": 54.0, "PBE0-D3(BJ)": 61.3, "r²SCAN-D4": 57.4, "LC-ωPBE-D3(BJ)": 57.0, "ωB97M-V in C-PCM": 47.1}], "agreement": {"margin": 4.0, "all methods": {"on_each_member's_sign": {"agree": 2, "disagree": 0}, "on_each_pair's_order": {"agree": 0, "disagree": 0, "too_close_to_tell": 1}}, "PBE0-D3(BJ) against ωB97M-V": {"on_each_member's_sign": {"agree": 2, "disagree": 0}, "on_each_pair's_order": {"agree": 1, "disagree": 0}, "mean_difference": 7.9, "mean_absolute_difference_as_percent_of_the_mean_size": 15.6, "mean_absolute_difference_in_changes_between_members_as_percent_of_their_mean_size": 18.8}, "r²SCAN-D4 against ωB97M-V": {"on_each_member's_sign": {"agree": 2, "disagree": 0}, "on_each_pair's_order": {"agree": 1, "disagree": 0}, "mean_difference": 4.2, "mean_absolute_difference_as_percent_of_the_mean_size": 8.3, "mean_absolute_difference_in_changes_between_members_as_percent_of_their_mean_size": 25.0}, "LC-ωPBE-D3(BJ) against ωB97M-V": {"on_each_member's_sign": {"agree": 2, "disagree": 0}, "on_each_pair's_order": {"agree": 1, "disagree": 0}, "mean_difference": 3.15, "mean_absolute_difference_as_percent_of_the_mean_size": 6.2, "mean_absolute_difference_in_changes_between_members_as_percent_of_their_mean_size": 4.7}, "ωB97M-V in C-PCM against ωB97M-V": {"on_each_member's_sign": {"agree": 2, "disagree": 0}, "on_each_pair's_order": {"agree": 0, "disagree": 0, "too_close_to_tell": 1}, "mean_difference": -4.3, "mean_absolute_difference_as_percent_of_the_mean_size": 8.5, "mean_absolute_difference_in_changes_between_members_as_percent_of_their_mean_size": 81.2}}}, {"quantity": "the path's highest free energy above the separate reactants at 25 °C, in kJ/mol", "methods_and_checks": ["Each cluster is a free molecule, whose name gives the bond that breaks after a dash, or as atoms 1 and 2 of its SMILES, and one step's rate isn't a film's etch rate. The functionals' values are def2-TZVPD single points by PySCF 2.15.1, in SMD water unless another continuum is named, on B3LYP-D4's structures, which a learned potential proposed, and with B3LYP-D4's vibrations. Any CCSD(T) is Psi4 1.11's DLPNO, with MP2's correction to the basis limit and ωB97M-V's solvation. The separate reactants are the cluster alone, and the etchant with its waters, each at 1 mol/L but for water, which is pure. Every method's barrier is along the path whose top is the lowest found by ωB97M-V, though it may start from a minimum beside that path, and every method's highest free energy is on that same path, which needn't be the lowest by the other methods. These calculations missed their check against measurements. ωB97M-V's barriers are 13 kJ/mol (17%) off on average for molecules in water, and order 49 of 53 clearly different pairs rightly, but its differences are about as far off as the measured ones are large. Against films' etch rates it's 27 kJ/mol (30%) off for Si, Ge and their compounds, and 44 (54%) too low for metals' oxides. It orders only 24 of 35 clear pairs of films rightly, and wrongly makes nitride faster than silica in dilute HF, and Ge slower than Si in H₂O₂.", "Water's own path also runs in such a bath, so a barrier above water's doesn't mean that this etchant slows the step."], "members": [{"member": "SiH(OH)–SiH₂ in the ring SiH(OH)(SiH₂)₃", "ωB97M-V": 30.1, "PBE0-D3(BJ)": 36.9, "r²SCAN-D4": 30.6, "LC-ωPBE-D3(BJ)": 37.6, "CCSD(T)": 35.9, "ωB97M-V in C-PCM": 24.9}, {"member": "SiH(OH)–SiH₂ in the ring SiH(OH)(SiH₂)₅", "ωB97M-V": 38.0, "PBE0-D3(BJ)": 43.2, "r²SCAN-D4": 35.7, "LC-ωPBE-D3(BJ)": 46.0, "ωB97M-V in C-PCM": 32.3}], "agreement": {"margin": 4.0, "all methods": {"on_each_member's_sign": {"agree": 2, "disagree": 0}, "on_each_pair's_order": {"agree": 1, "disagree": 0}}, "PBE0-D3(BJ) against ωB97M-V": {"on_each_member's_sign": {"agree": 2, "disagree": 0}, "on_each_pair's_order": {"agree": 1, "disagree": 0}, "mean_difference": 6.0, "mean_absolute_difference_as_percent_of_the_mean_size": 17.6, "mean_absolute_difference_in_changes_between_members_as_percent_of_their_mean_size": 20.3}, "r²SCAN-D4 against ωB97M-V": {"on_each_member's_sign": {"agree": 2, "disagree": 0}, "on_each_pair's_order": {"agree": 1, "disagree": 0}, "mean_difference": -0.9, "mean_absolute_difference_as_percent_of_the_mean_size": 4.1, "mean_absolute_difference_in_changes_between_members_as_percent_of_their_mean_size": 35.4}, "LC-ωPBE-D3(BJ) against ωB97M-V": {"on_each_member's_sign": {"agree": 2, "disagree": 0}, "on_each_pair's_order": {"agree": 1, "disagree": 0}, "mean_difference": 7.75, "mean_absolute_difference_as_percent_of_the_mean_size": 22.8, "mean_absolute_difference_in_changes_between_members_as_percent_of_their_mean_size": 6.3}, "ωB97M-V in C-PCM against ωB97M-V": {"on_each_member's_sign": {"agree": 2, "disagree": 0}, "on_each_pair's_order": {"agree": 1, "disagree": 0}, "mean_difference": -5.45, "mean_absolute_difference_as_percent_of_the_mean_size": 16.0, "mean_absolute_difference_in_changes_between_members_as_percent_of_their_mean_size": 6.3}}}]}